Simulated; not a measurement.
{"property": "segregation of a dopant, solute or vacancy to a planar fault", "host": "Ag", "host_structure": "fcc", "fault": "intrinsic stacking fault on (1 1 1)", "guest": "a vacancy of Ag", "series": ["Guests on sites of Ag at the intrinsic stacking fault on (1 1 1) in fcc Ag"], "definition": "A segregation energy is that of the cell with the guest at a site, less that with it at the reference, 13.1 Å from the fault's middle. A negative one means that the fault binds the guest.", "method": "r²SCAN in VASP 6.6.1, with plane waves and PAW, in a fixed periodic cell of 132 sites, in which the faults lie 26 Å apart and the guest 10.1 Å from its images. The learned potential PET-MAD, which knows no charge, relaxed 15 starts, with the guest or its neighbours pushed off each site. r²SCAN relaxed every atom, from each ideal site, with no shake to break a start's symmetry. It took the PAW file Ag, and our own optimiser moved the atoms. Any Bader charges are critic2's, on VASP's grid, and any moments are within the PAW spheres. The plane waves had a cutoff of 350 eV, with Gaussian smearing of 0.2 eV, and energies are taken to zero width. It was relaxed on 4×4×1 k-points, and its energy is on 6×6×2. Each final structure was run with and without spin, on the coarser mesh, and the lower state kept. PBEsol and RPBE repeated the main sites as single points on r²SCAN's structures, at 350 and 350 eV. The structures were scaled by 0.987 for PBEsol and 1.026 for RPBE, which brings the pure host to that functional's own volume. There is no spin–orbit coupling, and no vibration or temperature. Neighbours are listed out to 3.54 Å, or to 1.22 times the nearest one's distance if that is more. The clean fault's and the perfect crystal's values are from smaller cells, with their own meshes and cutoffs.", "known_errors": "These segregation energies haven't been checked against measurements. Wider or longer cells, or denser k-meshes, moved the energies of ten substitutional solutes in nonmagnetic elemental metals by 0.005 eV (5%) on average, and at most by 0.02. Larger cells weren't tried in compounds. A search with three times the starts and no symmetry changed one of 13 cases drawn at random, none of them an interstitial, by over 0.01 eV. That was Ni in TiN, by 0.06, which can leave its site in several directions. A metal's expansion is an estimate, corrected by the finer mesh's stress and a guessed stiffness, and can differ by 0.05 Å from its relaxed structure's. Any checks and tests that are quoted were made in another program, our DFT code, on like cells. On six nonmagnetic solutes in metals, the two programs' segregation energies differed on average by 0.005 eV (6%) in r²SCAN, and 0.006 (9%) in PBEsol and RPBE.", "segregation_energy_on_the_site_nearest_the_fault's_middle_eV": {"r2SCAN": -0.004, "PBEsol": 0.001, "RPBE": -0.003}, "agreement": "Every method is within 0.01 of zero.", "sites": [{"height_ang": -1.19, "segregation_energy_eV": {"r2SCAN": -0.004, "PBEsol": 0.001, "RPBE": -0.003}, "r2SCAN": {"without_the_guest": {"stacking": "hexagonal", "neighbours_ang": "9 Ag at 2.905, 3 Ag at 2.912"}, "neighbours_ang": "3 Ag at 2.863, 9 Ag at 2.871", "segregation_on_the_coarser_mesh_eV": 0.01}}, {"height_ang": -3.57, "segregation_energy_eV": {"r2SCAN": -0.002, "PBEsol": 0.004, "RPBE": -0.001}, "r2SCAN": {"without_the_guest": {"stacking": "cubic", "neighbours_ang": "12 Ag at 2.905"}, "neighbours_ang": "3 Ag at 2.862, 9 Ag at 2.869", "segregation_on_the_coarser_mesh_eV": 0.004}}, {"height_ang": -5.94, "segregation_energy_eV": {"r2SCAN": -0.001}, "r2SCAN": {"without_the_guest": {"stacking": "cubic", "neighbours_ang": "12 Ag at 2.904"}, "neighbours_ang": "6 Ag at 2.861, 6 Ag at 2.870", "segregation_on_the_coarser_mesh_eV": 0.003}}, {"height_ang": -10.68, "segregation_energy_eV": {"r2SCAN": -0.001}, "r2SCAN": {"without_the_guest": {"stacking": "cubic", "neighbours_ang": "12 Ag at 2.904"}, "neighbours_ang": "6 Ag at 2.861, 6 Ag at 2.870", "segregation_on_the_coarser_mesh_eV": 0.001}}, {"height_ang": -13.05, "role": "the reference", "stands_at_eV": 0.0, "r2SCAN": {"without_the_guest": {"stacking": "cubic", "neighbours_ang": "12 Ag at 2.904"}, "neighbours_ang": "6 Ag at 2.861, 6 Ag at 2.870"}}], "relaxation_volume_at_the_reference_from_the_cell's_pressure_r2SCAN_ang3": -5.1, "clean_fault_r2SCAN": {"energy_mJ_per_m2": 19.3, "expansion_along_the_normal_ang": 0.02, "volume_for_each_site_ang3": 17.33}, "perfect_crystal_r2SCAN": {"space_group": "Fm-3m (225)", "unstrained_cell_to_which_the_indices_refer": {"a_ang": 4.106, "b_ang": 4.106, "c_ang": 4.106, "alpha": 90.0, "beta": 90.0, "gamma": 90.0}, "bulk_modulus_at_fixed_shape_and_sites_GPa": 103}, "structures_r2SCAN": {"about": "The atoms are those nearest the guest, in Å from it, with z along the fault's normal.", "cell_ang": [[8.711, -5.029, 0.0], [0.0, 10.058, 0.0], [0.0, 0.0, 26.105]], "at_a_height_of_-1.19_ang": ["Ag 1.433 0.827 -2.337", "Ag 0.000 -1.655 -2.337", "Ag -1.433 0.827 -2.337", "Ag 1.435 0.829 2.344", "Ag 1.435 2.486 0.001", "Ag 2.871 0.000 0.001", "Ag -1.436 -2.486 0.001", "Ag 0.000 -1.657 2.344", "Ag 1.436 -2.486 0.001", "Ag -2.871 0.000 0.001", "Ag -1.435 0.829 2.344", "Ag -1.435 2.486 0.001", "Ag -2.899 -1.673 -2.361", "Ag 2.899 -1.673 -2.361", "Ag 0.000 3.347 -2.361", "Ag -2.897 -1.673 2.369", "Ag 2.897 -1.673 2.369", "Ag 0.000 3.345 2.369", "Ag 0.000 0.000 4.732", "Ag -1.451 -0.838 -4.726", "Ag 0.000 1.675 -4.726", "Ag 1.451 -0.838 -4.726", "Ag 2.896 3.347 -2.365", "Ag 4.347 0.835 -2.365", "Ag -1.451 -4.182 -2.365", "Ag 1.451 -4.182 -2.365", "Ag -4.347 0.835 -2.365", "Ag -2.896 3.347 -2.365", "Ag 2.897 3.348 2.371", "Ag 4.348 0.835 2.371"], "at_the_reference": ["Ag 1.433 0.827 -2.334", "Ag -1.433 -0.827 2.334", "Ag 1.433 -0.827 2.334", "Ag 0.000 -1.654 -2.334", "Ag 0.000 1.654 2.334", "Ag -1.433 0.827 -2.334", "Ag 1.435 2.485 0.000", "Ag 2.870 0.000 0.000", "Ag -1.435 -2.485 0.000", "Ag 1.435 -2.485 0.000", "Ag -2.870 0.000 0.000", "Ag -1.435 2.485 0.000", "Ag 2.899 1.674 2.358", "Ag -2.899 -1.674 -2.358", "Ag 0.000 -3.347 2.358", "Ag 2.899 -1.674 -2.358", "Ag -2.899 1.674 2.358", "Ag 0.000 3.347 -2.358", "Ag 1.451 0.838 4.721", "Ag -1.451 -0.838 -4.721", "Ag 0.000 -1.675 4.721", "Ag 1.451 -0.838 -4.721", "Ag -1.451 0.838 4.721", "Ag 0.000 1.675 -4.721", "Ag -4.346 -0.834 2.361", "Ag 2.896 3.347 -2.361", "Ag -2.896 -3.347 2.361", "Ag 4.346 0.834 -2.361", "Ag -1.451 -4.181 -2.361", "Ag 2.896 -3.347 2.361"]}, "run_times": ["r²SCAN relaxation of the perfect crystal, in VASP (1 atoms): 360 s on 16 vCPUs (AMD EPYC).", "r²SCAN relaxation of a fault, with single points of it and of the perfect crystal, in VASP (11 atoms): 1,872 s on 32 vCPUs (AMD EPYC).", "a search of a guest's sites and forms on the learned potential PET-MAD (132 atoms): 38 s on 16 vCPUs (AMD EPYC).", "r²SCAN runs of the wide cell without a guest, in VASP, 2 runs (132 atoms): 3,679 to 11,358 s each on 32 vCPUs (AMD EPYC, Intel Xeon).", "r²SCAN relaxation and single point of a guest at one site, in VASP, 5 runs (131 atoms): 4,032 to 5,924 s each on 32 vCPUs (AMD EPYC).", "PBEsol search for the perfect crystal's volume, in VASP (1 atoms): 79 s on 16 vCPUs (AMD EPYC).", "PBEsol single points on r²SCAN's structures, in VASP, 3 runs (131 atoms): 1,981 to 2,818 s each on 32 vCPUs (AMD EPYC).", "RPBE search for the perfect crystal's volume, in VASP (1 atoms): 108 s on 16 vCPUs (AMD EPYC).", "RPBE single points on r²SCAN's structures, in VASP, 3 runs (131 atoms): 2,921 to 3,461 s each on 32 vCPUs (AMD EPYC)."]}